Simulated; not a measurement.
{"property": "how strain changes a point defect's energies", "host": "wurtzite ZnO", "formula": "ZnO", "defect": "In on a site of Zn paired with a vacancy of Zn", "symbol": "In_Zn–v_Zn", "method": "Plane-wave PAW DFT, in a supercell of 300 sites with one k-point at Γ, Gaussian smearing of 0.01 eV and no symmetry, at 0 K and without vibrations, dispersion or spin–orbit coupling. Each charge starts from its own lowest site, structure and spin, which a search of many sites, rebonded shapes and random moves had found in r²SCAN and HSE06, without strain and with an older build. HSE06 relaxed the atoms to 0.005 eV/Å without strain, and to 0.01 at each strain of the series. DD-r²SCAN, r²SCAN and HSEsol each moved the atoms again, without strain. Each method has its own lattice and elastic constants, and its cutoff's middle is 510 eV in HSE06, 570 eV in DD-r²SCAN, 570 eV in r²SCAN and 570 eV in HSEsol. DD-r²SCAN is a dielectric-dependent global hybrid on r²SCAN, whose 23.1% of exact exchange is the inverse of r²SCAN's optical permittivity. Each relaxed cell was searched for lower electronic states, with an open shell's net spin held. A strained one starts from the unstrained structure and magnetic order, so another form may come lower under strain. Dipoles come from the stress less the perfect supercell's, averaged over the defect's own symmetry. Charged formation energies have Kumagai and Oba's correction, with r²SCAN's static permittivity and its slope in the strain. Their dipoles take the band edge's own slope, in place of the program's estimated offset.", "known_error": "Against measurements, and as a share of their mean size, HSE06 missed the volumes of 12 dopants in Si, Ge, GaAs and diamond by 20% on average, the pressure shifts of 16 levels in Si, Ge, GaAs and InP by 19%, and the traceless dipoles of 6 defects in Si and diamond by 26%, with every clear sign right. Most of those levels' shifts are largely the band's own. No other host was checked, and so no oxide or nitride.", "definitions": "Strain and stress are positive in tension. The conventional cell's a lies along x and its b in the plane of x and y, and tensors are listed as xx, yy, zz, yz, xz and xy. The elastic dipole is minus the formation energy's slope in the strain, with the atoms' chemical potentials fixed. The relaxation volume is that energy's slope in the pressure, where 1 Å³ is 6.24 meV/GPa. It's the crystal's change of volume at a fixed number of sites. An atom's listed neighbours are only its nearest, and may leave out bonds that are over about a tenth longer. So these volumes and the series leave out the new site that a vacancy's atom may take elsewhere, which its formation volume and enthalpy would include. A charged defect's values depend on where its electrons go, and have the Fermi level tied to the valence band's top unless they name the conduction band. Where a strain splits either edge, dipoles and slopes take its mean, while the series takes the highest valence state and the lowest conduction one. Under biaxial strain the crystal is a film on the named plane with a free face, and under uniaxial stress a bar along the named direction with free sides, both by linear elasticity. Slopes are for the printed orientation under each equivalent plane or direction. The series takes at each sign the one that lowers the energy most, as if the defect could turn. Each charge is oriented and turned by itself, so the difference of two charges' printed slopes needn't be a level's. The values hold only for the printed form and its copies under the host's symmetry. Any form on an unlike site or along an unlike bond (basal instead of along c, or the reverse) wasn't strained, though it can lie close in energy and have slopes of the other sign.", "notes": ["r²SCAN has no value for the charge +1, since its spin was shared out differently.", "r²SCAN has no value for the charge 0, since its spin was shared out differently."], "host_crystal": {"space_group": "P6_3mc", "a_b_c_Å": {"HSE06": [3.249, 3.249, 5.221], "DD-r²SCAN": [3.226, 3.226, 5.176], "r²SCAN": [3.236, 3.236, 5.211], "HSEsol": [3.215, 3.215, 5.167]}, "volume_per_atom_Å3": {"HSE06": 11.94, "DD-r²SCAN": 11.66, "r²SCAN": 11.81, "HSEsol": 11.57}, "bulk_modulus_GPa": {"HSE06": 145, "DD-r²SCAN": 158, "r²SCAN": 150, "HSEsol": 158}, "elastic_constants_in_HSE06_GPa": {"C11": 213, "C12": 121, "C13": 105, "C33": 219, "C44": 43, "C66": 46}, "band_gap_eV": {"HSE06": 2.52, "DD-r²SCAN": 3.41, "r²SCAN": 1.26, "HSEsol": 2.48}, "gap_under_pressure_meV_per_GPa": {"HSE06": 16.1, "DD-r²SCAN": 15.4, "r²SCAN": 10.3, "HSEsol": 14.6}, "dipole_to_add_per_unit_charge_for_the_conduction_band_in_HSE06_eV": [1.6, 1.6, 3.6, 0.0, 0.0, 0.0]}, "states": [{"charge": 1, "net_spin_μB": 2, "structure_in_HSE06": {"point_group_within_0.04_Å": "m", "in_words": "One In has 4 O at 2.00 to 2.14 Å, and lies 0.22 Å from a site of Zn, which in the perfect crystal has 4 neighbours at a mean 1.98 Å. A site of Zn, which in the perfect crystal has 4 neighbours at a mean 1.98 Å, is empty, with 2 O at 2.07 to 2.10 Å and 2 O at 2.27 Å from its middle. The largest moments, in μB, are 0.83 on O and 0.83 on O.", "nearest_atoms_Å": ["In 0.00 -0.90 1.20", "O 0.00 1.07 0.89", "O -1.71 -1.96 0.75", "O 1.71 -1.96 0.76", "O 0.00 -1.10 -1.74", "O 0.00 -0.97 3.34", "O 1.86 1.98 -1.91", "O -1.86 1.98 -1.91"]}, "Bader_charges_and_volumes_in_HSE06": "In +1.88 e and 13.8 Å³; the perfect host's O -1.31 e and 13.4 Å³; the perfect host's Zn +1.31 e and 10.4 Å³", "elastic_dipole_eV": {"HSE06": [11.9, 11.6, 7.3, 1.0, 0.0, 0.0], "DD-r²SCAN": [12.4, 12.2, 6.2, 1.2, 0.0, 0.0], "HSEsol": [11.5, 11.1, 5.9, 1.1, 0.0, 0.0]}, "relaxation_volume_Å3": {"HSE06": 11.3, "DD-r²SCAN": 10.3, "HSEsol": 9.6}, "relaxation_volume_with_the_Fermi_level_at_the_conduction_band_Å3": {"HSE06": 13.9, "DD-r²SCAN": 12.7, "HSEsol": 11.9}, "slopes_of_the_formation_energy": {"meV_per_%_of_biaxial_strain": {"(0 0 1)": {"HSE06": -166, "DD-r²SCAN": -182, "HSEsol": -165}}, "meV_per_%_of_strain_under_uniaxial_stress": {"[1 0 0]": {"HSE06": -49, "DD-r²SCAN": -51, "HSEsol": -48}, "[1 1 0], [0 1 0]": {"HSE06": -46, "DD-r²SCAN": -49, "HSEsol": -44}}}}, {"charge": 0, "net_spin_μB": 1, "structure_in_HSE06": {"point_group_within_0.04_Å": "1", "in_words": "One In has 4 O at 1.98 to 2.15 Å, and lies 0.24 Å from a site of Zn, which in the perfect crystal has 4 neighbours at a mean 1.98 Å. A site of Zn, which in the perfect crystal has 4 neighbours at a mean 1.98 Å, is empty, with 4 O at 2.12 to 2.27 Å from its middle. The largest moments, in μB, are 0.83 on O.", "nearest_atoms_Å": ["In -0.78 0.45 1.19", "O 0.94 -0.51 0.97", "O -2.55 -0.50 0.76", "O -0.84 2.47 0.77", "O -0.98 0.58 -1.72", "O 0.79 -2.49 -1.87", "O -0.85 0.49 3.34", "O 2.65 0.63 -1.90"]}, "Bader_charges_and_volumes_in_HSE06": "In +1.88 e and 13.8 Å³", "elastic_dipole_eV": {"HSE06": [8.7, 8.6, 4.2, -0.4, 0.9, -0.3], "DD-r²SCAN": [8.7, 8.6, 2.1, -0.4, 1.0, -0.3], "HSEsol": [8.2, 8.0, 2.4, -0.4, 0.9, -0.3]}, "relaxation_volume_Å3": {"HSE06": 7.8, "DD-r²SCAN": 6.4, "HSEsol": 6.2}, "slopes_of_the_formation_energy": {"meV_per_%_of_biaxial_strain": {"(0 0 1)": {"HSE06": -133, "DD-r²SCAN": -151, "HSEsol": -138}}, "meV_per_%_of_strain_under_uniaxial_stress": {"[1 0 0]": {"HSE06": -38, "DD-r²SCAN": -43, "HSEsol": -39}, "[1 1 0]": {"HSE06": -34, "DD-r²SCAN": -37, "HSEsol": -33}, "[0 1 0]": {"HSE06": -41, "DD-r²SCAN": -44, "HSEsol": -42}}}}, {"charge": -1, "net_spin_μB": 0, "structure_in_HSE06": {"point_group_within_0.1_Å": "m", "in_words": "One In has 4 O at 1.98 to 2.17 Å, and lies 0.27 Å from a site of Zn, which in the perfect crystal has 4 neighbours at a mean 1.98 Å. A site of Zn, which in the perfect crystal has 4 neighbours at a mean 1.98 Å, is empty, with 4 O at 2.14 to 2.25 Å from its middle.", "nearest_atoms_Å": ["In -0.79 0.45 1.17", "O 0.92 -0.53 1.07", "O -2.56 -0.51 0.78", "O -0.83 2.47 0.78", "O -1.02 0.59 -1.68", "O -0.86 0.50 3.34", "O 0.78 -2.55 -1.86", "O 2.60 0.60 -1.86"]}, "Bader_charges_and_volumes_in_HSE06": "In +1.89 e and 13.8 Å³", "elastic_dipole_eV": {"HSE06": [7.1, 7.2, 1.6, -0.5, 0.8, 0.0], "DD-r²SCAN": [6.6, 6.6, -1.9, -0.6, 1.0, 0.0], "r²SCAN": [5.5, 5.5, -2.0, -0.6, 1.0, 0.0], "HSEsol": [6.7, 6.7, -0.9, -0.5, 0.9, 0.0]}, "relaxation_volume_Å3": {"HSE06": 5.7, "DD-r²SCAN": 3.6, "r²SCAN": 3.1, "HSEsol": 4.1}, "relaxation_volume_with_the_Fermi_level_at_the_conduction_band_Å3": {"HSE06": 3.1, "DD-r²SCAN": 1.1, "r²SCAN": 1.5, "HSEsol": 1.7}, "slopes_of_the_formation_energy": {"meV_per_%_of_biaxial_strain": {"(0 0 1)": {"HSE06": -127, "DD-r²SCAN": -151, "r²SCAN": -130, "HSEsol": -143}}, "meV_per_%_of_strain_under_uniaxial_stress": {"[1 0 0], [1 1 0], [0 1 0]": {"HSE06": -36, "DD-r²SCAN": -41, "r²SCAN": -34, "HSEsol": -39}}}}], "levels": [{"transition": "(+1/0)", "above_the_valence_band_eV": {"HSE06": 0.48, "DD-r²SCAN": 0.95, "HSEsol": 0.36}, "growth_of_its_distance_from_the_valence_band_meV_per_GPa": {"HSE06": -22, "DD-r²SCAN": -24, "HSEsol": -21}, "growth_of_its_distance_from_the_conduction_band_meV_per_GPa": {"HSE06": 38, "DD-r²SCAN": 40, "HSEsol": 35}}, {"transition": "(0/-1)", "above_the_valence_band_eV": {"HSE06": 0.85, "DD-r²SCAN": 1.33, "HSEsol": 0.74}, "growth_of_its_distance_from_the_valence_band_meV_per_GPa": {"HSE06": -13, "DD-r²SCAN": -17, "HSEsol": -13}, "growth_of_its_distance_from_the_conduction_band_meV_per_GPa": {"HSE06": 29, "DD-r²SCAN": 33, "HSEsol": 28}}], "agreement_of_the_methods": "Each of the defect's volumes and slopes has 3 to 4 methods. Of the 18 that aren't close to zero, they agree on every sign, and their range is a median 14% of the largest size. They agree on the order of the charges' volumes.", "series_in_HSE06": {"hydrostatic_pressure": {"volume_change_%": [-1.5, 0.0, 1.5], "pressure_GPa": [2.25, 0.0, -2.1], "band_gap_eV": [2.559, 2.524, 2.489], "charge_+1": {"change_in_formation_energy_meV": [142, 0, -160], "the_same_at_the_conduction_band_meV": [177, 0, -195], "mean_distance_from_In_to_its_4_nearest_O_Å": [2.059, 2.061, 2.065], "mean_distance_from_an_empty_site_of_Zn_to_its_neighbours_Å": [2.13, 2.177, 2.221]}, "charge_0": {"change_in_formation_energy_meV": [95, 0, -116], "mean_distance_from_In_to_its_4_nearest_O_Å": [2.062, 2.062, 2.064], "mean_distance_from_an_empty_site_of_Zn_to_its_neighbours_Å": [2.13, 2.176, 2.222]}, "charge_-1": {"change_in_formation_energy_meV": [64, 0, -89], "mean_distance_from_In_to_its_4_nearest_O_Å": [2.068, 2.064, 2.064], "mean_distance_from_an_empty_site_of_Zn_to_its_neighbours_Å": [2.152, 2.198, 2.243]}, "(+1/0)_above_the_valence_band_eV": [0.436, 0.484, 0.528], "(0/-1)_above_the_valence_band_eV": [0.824, 0.855, 0.882]}, "biaxial_strain_on_(0 0 1)": {"strain_%": [-2.0, -1.0, 0.0, 1.0, 2.0], "stress_GPa": [-4.88, -2.39, 0.0, 2.27, 4.43], "volume_change_per_unit_strain": 1.04, "band_gap_eV": [2.508, 2.519, 2.524, 2.523, 2.516], "rise_of_the_valence_top_beyond_its_mean_slope_meV": [2, 1, 0, 1, 3], "charge_+1": {"change_in_formation_energy_meV": [265, 149, 0, -180, -390], "the_same_at_the_conduction_band_meV": [249, 144, 0, -181, -398], "mean_distance_from_In_to_its_4_nearest_O_Å": [2.045, 2.053, 2.061, 2.073, 2.089], "mean_distance_from_an_empty_site_of_Zn_to_its_neighbours_Å": [2.112, 2.143, 2.177, 2.207, 2.236]}, "charge_0": {"change_in_formation_energy_meV": [203, 117, 0, -148, -327], "mean_distance_from_In_to_its_4_nearest_O_Å": [2.044, 2.052, 2.062, 2.075, 2.091], "mean_distance_from_an_empty_site_of_Zn_to_its_neighbours_Å": [2.114, 2.145, 2.176, 2.207, 2.237]}, "charge_-1": {"change_in_formation_energy_meV": [196, 113, 0, -143, -316], "mean_distance_from_In_to_its_4_nearest_O_Å": [2.044, 2.052, 2.064, 2.081, 2.098], "mean_distance_from_an_empty_site_of_Zn_to_its_neighbours_Å": [2.143, 2.17, 2.198, 2.224, 2.253]}, "(+1/0)_above_the_valence_band_eV": [0.422, 0.452, 0.484, 0.515, 0.547], "(0/-1)_above_the_valence_band_eV": [0.847, 0.85, 0.855, 0.86, 0.866]}, "uniaxial_stress_along_[1 0 0]_unless_another_is_named": {"strain_%": [-1.0, 0.0, 1.0], "stress_GPa": [-1.33, 0.0, 1.3], "volume_change_per_unit_strain": 0.29, "band_gap_eV": [2.506, 2.524, 2.507], "rise_of_the_valence_top_beyond_its_mean_slope_meV": [17, 0, 16], "charge_+1": {"direction": ["[1 1 0]", null, "[1 0 0]"], "change_in_formation_energy_meV": [58, 0, -36], "the_same_at_the_conduction_band_meV": [40, 0, -53], "mean_distance_from_In_to_its_4_nearest_O_Å": [2.058, 2.061, 2.064], "mean_distance_from_an_empty_site_of_Zn_to_its_neighbours_Å": [2.169, 2.177, 2.188]}, "charge_0": {"direction": ["[1 1 0]", null, "[0 1 0]"], "change_in_formation_energy_meV": [29, 0, -44], "mean_distance_from_In_to_its_4_nearest_O_Å": [2.059, 2.062, 2.065], "mean_distance_from_an_empty_site_of_Zn_to_its_neighbours_Å": [2.165, 2.176, 2.182]}, "charge_-1": {"direction": ["[1 0 0]", null, "[1 1 0]"], "change_in_formation_energy_meV": [15, 0, -56], "mean_distance_from_In_to_its_4_nearest_O_Å": [2.06, 2.064, 2.067], "mean_distance_from_an_empty_site_of_Zn_to_its_neighbours_Å": [2.191, 2.198, 2.207]}, "(+1/0)_above_the_valence_band_eV": [0.455, 0.484, 0.475], "(0/-1)_above_the_valence_band_eV": [0.841, 0.855, 0.843]}}, "run_times": ["HSE06 relaxation and search for lower states of the perfect supercell, in the DFT code (300 atoms): 42 s on one H200.", "HSE06 relaxation and search for lower states, in the DFT code, 3 runs (299 atoms): 52 to 64 s each on one H100.", "HSE06 relaxations and searches for lower states under strain of the perfect supercell, in the DFT code, 5 runs (300 atoms): 83 to 149 s each on one H200.", "HSE06 relaxations and searches for lower states under strain, in the DFT code, 3 runs (299 atoms): 342 to 444 s each on one H100.", "DD-r²SCAN relaxation and search for lower states of the perfect supercell, in the DFT code (300 atoms): 66 s on one H200.", "DD-r²SCAN relaxation and search for lower states, in the DFT code, 3 runs (299 atoms): 71 to 106 s each on one H100.", "r²SCAN relaxation and search for lower states of the perfect supercell, in the DFT code (300 atoms): 86 s on 32 vCPUs (AMD EPYC).", "r²SCAN relaxation and search for lower states, in the DFT code, 3 runs (299 atoms): 144 to 490 s each on 32 vCPUs (AMD EPYC 9755).", "HSEsol relaxation and search for lower states of the perfect supercell, in the DFT code (300 atoms): 69 s on one H100.", "HSEsol relaxation and search for lower states, in the DFT code, 3 runs (299 atoms): 65 to 86 s each on one H100."]}